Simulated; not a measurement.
{"formula": "Ba3BAsS7", "space_group": "Pnma", "property": "orbital make-up of the electronic states", "method": {"name": "r²SCAN+rVV10, with Löwdin's projections of the states", "program": "our DFT code", "known_error": "In our tests on 61 crystals, our DFT code and VASP agreed within 0.05 eV on a centre and 1 point on a share nine times in ten, but another choice of orbitals often changes a share by 10 to 60% of itself, and typically moves a centre by 0.1 eV, or by 0.3 for an early metal's d and 0.7 for a metal's p."}, "notes": ["Our DFT code projects the states on free atoms' orbitals, made orthogonal by Löwdin's method, and our own script averages over energy, so counts and shares are approximate.", "A shell's centre is the mean energy of the middle 80% of its filled states, over all its element's atoms, and its marks are the means around their 10% and 90% points. Its count includes its share of the bonds, so a formally empty shell has one too.", "Energies are from the valence-band top, and states are counted down to −17 eV. A shell may have gaps between its marks, so its centre is a mean and needn't be a level. Weight in a distant band can pull a mark far out, and the centre too.", "The shares of the highest filled and the lowest empty state are means over any states that are degenerate with them. Those within 0.3 eV can differ, since a flatter band nearby can outweigh that state.", "The rest of the states lies in shells that aren't named, such as most elements' outer s, or in no orbital, as between the atoms. Most metals' empty p shells aren't projected on, so their neighbours' counts and shares take in part of that weight.", "The empty d shell of Ba is projected on for the shares, and not for the counts.", "The d shell of Ba is wide enough to take in part of the neighbours' states, so its weight in the filled states can be too high.", "These states are calculated without spin–orbit coupling, which would split Ba 5p.", "The remaining notes are on the crystal's structure and ground state.", "The gap in r²SCAN+rVV10 is typically 20 to 30% too narrow, by our tests."], "structure": {"cell": {"a": 8.868, "b": 6.652, "c": 21.18}, "sites": [["Ba", "4c", 0.009, 0.25, 0.103], ["Ba", "4c", 0.4085, 0.25, 0.7757], ["Ba", "4c", 0.4882, 0.25, 0.0761], ["B", "4c", 0.2629, 0.25, 0.2279], ["As", "4c", 0.2352, 0.25, 0.9425], ["S", "4c", 0.0807, 0.25, 0.8638], ["S", "4c", 0.2094, 0.25, 0.3113], ["S", "4c", 0.4734, 0.25, 0.9186], ["S", "8d", 0.2103, 0.5136, 0.0007], ["S", "8d", 0.2178, 0.5178, 0.6834]], "relaxed_in": "r²SCAN+rVV10", "starting_structure": "a guess, made by putting other elements into another crystal's structure, and relaxing or resizing it with learned potentials"}, "values": {"filled_shells": {"Ba 5p": {"electrons_per_atom": 6.0, "centre_eV": -12.11, "lower_mark_eV": -12.9, "upper_mark_eV": -11.5}, "B 2p": {"electrons_per_atom": 2.3, "centre_eV": null, "lower_mark_eV": null, "upper_mark_eV": -2.5}, "As 4s": {"electrons_per_atom": 1.4, "centre_eV": -13.26, "lower_mark_eV": -15.7, "upper_mark_eV": -8.2}, "As 4p": {"electrons_per_atom": 2.8, "centre_eV": null, "lower_mark_eV": null, "upper_mark_eV": -4.2}, "S 3p": {"electrons_per_atom": 4.9, "centre_eV": -2.02, "lower_mark_eV": -5.1, "upper_mark_eV": -0.5}}, "shares_within_0.3_eV_of_the_valence_band_top_percent": {"S 3p": 90, "Ba 5d": 8, "the rest": 2}, "shares_within_0.3_eV_of_the_conduction_band_bottom_percent": {"S 3p": 52, "As 4s": 27, "Ba 5d": 9, "As 4p": 1, "the rest": 10}, "shares_of_the_highest_filled_state_percent": {"S 3p": 93, "Ba 5d": 5, "the rest": 2}, "shares_of_the_lowest_empty_state_percent": {"S 3p": 50, "As 4s": 28, "Ba 5d": 11, "the rest": 10}}, "ground_state": {"method": "r²SCAN+rVV10", "program": "our DFT code", "energy_above_hull_meV_per_atom": 2, "magnetic_order": "none"}, "notes_on_the_results": {"notes": ["Part of B 2p lies far down, among the s bands, which pull its lower mark down to −12.4 eV, and can pull its centre too, which comes out at −6.00 eV, so neither is given as a value.", "Part of As 4p lies far down, among the s bands, which pull its lower mark down to −13.0 eV, and can pull its centre too, which comes out at −7.15 eV, so neither is given as a value.", "The highest energy at which Ba 5p holds most of the states is −11.59 eV, and the next band begins 0.10 eV above that."]}, "run_times": {"this_property": ["Our DFT code, r²SCAN+rVV10 single point with density of states, 2 runs (48 atoms, 36 k-points, 189-point k-mesh for the density of states): 2.9 to 3.5 min each on 16 vCPUs (AMD EPYC).", "Of these, the runs added for the analysis of the shells (methods run: r²SCAN+rVV10) used 46 vCPU-minutes.", "Of these, the runs added for the analysis of the band edges (methods run: r²SCAN+rVV10) used 57 vCPU-minutes.", "A calculation may also rest on runs that weren't added for it."]}}